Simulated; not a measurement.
{"film": "amorphous In–Ga–Zn oxide (In:Ga:Zn = 3:1:1)", "defect": "an added N₂ molecule", "series": "N₂ molecules in amorphous In–Ga–Zn oxide (In:Ga:Zn = 3:1:1), from site to site", "method": "Plane-wave PAW DFT in our DFT code, at the one k-point (¼, ¼, ¼) and at the film's own fixed lattice. r²SCAN found the structures, with the middle of a smooth cutoff at 330 eV in the searches and then at 540 eV. HSE06, DD-PBE0 and HISS are single points at those structures, at 510 eV. DD-PBE0 has 1/ε∞ = 0.26 of exact exchange, by the film's calculated ε∞, and HISS is a double range-separated hybrid. An even number of electrons was relaxed without spin, and then tested for a lower magnetic state in r²SCAN, but not in the hybrids. \"HSE06, relaxed\" is no single point, but has each structure converged again in HSE06. At each charge DFT relaxed starting structures about the site. Where a first round of those gave a form of the wanted sort, with an even number of electrons, a learned potential proposed more. The lowest form of that sort was taken, which needn't be the lowest in the cell. Where hops were searched, it then settled, step by step, into any lower minimum that it reaches with its charge kept, either over less than 0.2 eV or, if that minimum is no hop away, by a way no higher than its lowest hop. The film wasn't annealed about it. Only whole, neutral N₂ was searched. The first starts lay within about 3.5 Å of the chosen O, and were followed wherever they relaxed to. No dispersion correction was added, which would lower a molecule's energy in the film. Its turning and rattling are treated as harmonic vibrations, which is crude in a wide void. A formation energy counts from the free molecule at rest. The edges are from a 2×2×2 mesh through Γ. Electrons that spread over more than a quarter of the atoms are the band's, and give no value. Atoms' charges and spins, lengths and harmonic wavenumbers are r²SCAN's, the last with all but the defect's own atoms held. A free energy adds the ideal gases, those atoms' modes and an O₂'s spin states, less the chosen O's three modes for each O of the film that those atoms include or replace, and no other change in the film's vibrations or edges. To see whether the glass itself had relaxed, each of r²SCAN's forms was undone and relaxed, which can miss a gain. A form one hop away wasn't, and may include one. It's the end of a hop that was recorded, and others may end lower. In, Ga and Zn count as bonded to O, F or N within 2.65, 2.35 and 2.5 Å, and to Cl within 0.35 more. Two anions are bonded within 2.1 Å, or 2.3 with Cl. A metal's count of O leaves out an added O₂. Its bond to O is broken or made if it passes that length by 0.15 Å on both sides. Coordinates are in Å from the middle of the defect's anions, or from the O that has most of a lone hole, as are a form's distances to the chosen site and to other forms. The film's change leaves out any atom that is added or taken out, with its bonds.", "film's_making": "The film is modelled by 8 cubic, periodic and stoichiometric cells of 168 atoms, with no surface and no hydrogen of their own. A learned potential cooled each from a melt, at 10 K/ps from 1,900 to 700 K, at no pressure. r²SCAN relaxed the cells to zero pressure, though a cube keeps a shear stress of about 1 GPa, and aged them: it put a vacancy (neutral, and +2) or a proton at each O, or a hydride beside each metal atom, relaxed, undid that and relaxed again, and kept any form that was over 0.04 eV lower with no O–O or metal–metal bond. A wider search can still find lower ones. A sputtered or ALD film isn't made so, and its structure may differ.", "known_errors": "At 30 sites of ten such defects in three compositions, r²SCAN's search was repeated with up to twice the starts and other random shakes. Of their 55 forms, 51 kept their energy within 0.05 eV. The other four differed by 0.3 to 0.5 eV (20 to 35% of r²SCAN's mean gap), two each way, so a search can miss a lower form. In cells four times as large, relaxed again in r²SCAN at the lower cutoff and with no new search, 55 formation energies moved by 0.13 eV, and 39 levels by 0.12 (root mean squares; both about 9% of that gap). Those of charged added O, of two holes and of two trapped electrons moved by up to 0.5. At the same structures, 16 r²SCAN levels differed in VASP by 0.04 eV, and 47 formation energies by 0.08 (root mean squares; 3 and 6% of that gap).", "lab_check": "No energy or level of this defect in an amorphous film was compared with a measurement, so those and their trends with composition are unchecked.", "cell": {"atoms": "In42 Ga14 Zn14 O98", "side_Å": 13.01, "film's_density_g/cm³": 6.27}, "site": "cell 1, site 111, an O that was chosen beside its cell's widest void", "cell's_gap_eV": {"r²SCAN": 1.2, "HSE06": 2.21, "DD-PBE0": 3.0, "HISS": 3.12, "HSE06, relaxed": 2.32}, "charges": [{"charge": "0", "starting_structures": "27", "it_is": "an N₂ molecule", "bonds": ["N–N at 1.095 Å"], "its_anions": [{"atom": "N", "its_metals_(and_how_many_O_each_has)": "none", "Bader_charge_e": -0.05}, {"atom": "N", "its_metals_(and_how_many_O_each_has)": "none", "Bader_charge_e": -0.05}], "from_the_chosen_site_Å": 2.46, "film's_change": {"furthest_move": "O by 0.35 Å"}, "atoms_within_3.5_Å_xyz": "N -0.42 0.28 0.21; N 0.42 -0.28 -0.21; O 2.36 1.44 0.41; O -0.83 -0.92 2.53; O -1.19 -1.40 -2.20; Zn -1.44 2.66 -0.16; Zn 1.86 1.98 -1.37; O -2.12 1.59 -1.63; In 3.01 -0.35 1.04; In -1.16 -2.92 -0.65; O 0.61 -3.13 0.42; Zn -1.59 0.87 2.68; O -2.80 -1.66 0.04; O 0.29 3.16 -0.99; In -2.92 -0.31 -1.60; O 1.71 0.65 -2.82", "its_own_atoms'_wavenumbers_cm⁻¹": [2376, 227, 190, 174, 139, 120], "formation_energy_eV": {"r²SCAN": 0.55, "HSE06": 0.89, "DD-PBE0": 0.87, "HISS": 0.74, "HSE06, relaxed": 0.89}, "to_add_for_a_free_energy_eV": {"against": "1 bar of N₂", "100 °C": 0.58}}], "note_on_the_runs": "A run of rough relaxations has up to four, with the time of all and the steps of the longest.", "run_times": ["rough r²SCAN relaxations of a search, in our DFT code, 8 runs (168 to 170 atoms): 184 to 1,498 s each on 4 vCPUs (AMD EPYC, Intel Xeon).", "relaxations with a learned potential, and not DFT (170 atoms): 6 s on one shared H100.", "r²SCAN relaxation and single point, in our DFT code (170 atoms): 678 s on 8 vCPUs (Intel Xeon).", "single points in HSE06, DD-PBE0, HISS, with the search for lower states, in our DFT code (170 atoms): 43 s on one H100.", "HSE06 relaxation and single point, in our DFT code (170 atoms): 37 s on one H100.", "r²SCAN force constants by finite differences, in our DFT code, 2 runs (168 to 170 atoms): 1,351 to 1,448 s each on 8 vCPUs (Intel Xeon).", "the molecule N₂ in each method, with its modes, in our DFT code (2 atoms): 130 s on 8 vCPUs (AMD EPYC).", "rough r²SCAN relaxations of a search, in our DFT code (168 atoms): 60 s on 8 vCPUs (AMD EPYC).", "r²SCAN relaxation and single point, in our DFT code (168 atoms): 18 s on one H200.", "single points in HSE06, DD-PBE0, HISS, with the search for lower states, in our DFT code (168 atoms): 39 s on one H200.", "HSE06 relaxation and single point, in our DFT code (168 atoms): 21 s on one H200.", "single points in r²SCAN, HSE06, DD-PBE0, HISS, with the search for lower states, in our DFT code (168 atoms): 128 s on one H200.", "single points in HSE06, with the search for lower states, in our DFT code (168 atoms): 41 s on one H200."]}